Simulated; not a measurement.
{"formula": "La5Al2As", "space_group": "I4/mcm", "property": "a calculation that gave no result", "of": {"calculation": "magnetocrystalline anisotropy", "settings": {"functional": "r2SCAN", "self-consistent": false}}, "method": {"name": "magnetocrystalline anisotropy, for the crystal as relaxed in r²SCAN", "program": "dft"}, "caution": "The crystal's structure or ground state is in some doubt; see the notes after the results.", "structure": {"cell": {"a": 8.584, "c": 12.818}, "sites": [["La", "4c", 0, 0, 0], ["La", "16l", 0.172, 0.672, 0.1542], ["Al", "8h", 0.3809, 0.8809, 0], ["As", "4a", 0, 0, 0.25]], "relaxed_in": "r²SCAN", "starting_structure": "a guess, made by putting other elements into a known structure and scaling its cell"}, "ground_state": {"method": "r²SCAN", "program": "dft", "energy_above_hull_meV_per_atom": 76, "magnetic_order": "ferromagnetic", "kind_of_order_is_decided_in_this_method": false}, "notes_on_the_results": {"notes": ["The anisotropy is not settled, since the spins' response to spin–orbit coupling could not be solved.", "The remaining notes are on the crystal's structure and ground state.", "The magnetic order is undecided, since the lowest states are too close to rank with confidence. DFT often gives a metal weak moments that the real one lacks, so this one's may not be real."]}, "run_times": {"this_calculation": ["r²SCAN single point with force-theorem magnetic anisotropy, stopped by an error, 2 runs (16 atoms, 5×5×5 k-mesh, spin-polarised): 70 s to 3.8 min each on 16 vCPUs."]}}